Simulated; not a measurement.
{"subject": "Segregation of Pd to the Σ9 (111)/(-1-15)[1-10] asymmetric tilt boundary of Cu (fcc)", "series": ["Guests at the Σ9 (111)/(-1-15)[1-10] asymmetric tilt boundary of Cu (fcc), in which the guest changes", "Pd at the grain boundaries of Cu (fcc), in which the boundary changes", "Pd at the Σ9 (111)/(-1-15)[1-10] asymmetric tilt boundary of fcc metals, in which the host changes"], "method": "Plane-wave PAW r²SCAN in our DFT code, at a cutoff of 450 eV, with no spin–orbit coupling, zero-point energy or entropy. The periodic cell has 216 sites and one guest for every 1.00 nm² of the boundary, 7.6 Å from its images. Its size is fixed, and its second boundary, whose atoms are held, is 13.3 Å away. The learned potential PET-MAD proposed forms at the boundary from 36 starts. r²SCAN relaxed 7 of those forms, mostly the likeliest to be lowest. The perfect crystal, in a cell of 108 sites, was searched likewise. The starts had the guest both on sites and in holes, and an atom that it replaces goes to the perfect crystal. A guest beside a vacancy wasn't tried, and a large one may lie lower there. Relaxations ran to 0.015 eV/Å, looser than the program's default, on 3 k-points with a Gaussian smearing of 0.25 eV. Each energy is a single point on 24 k-points, at a smearing of 0.15 eV, with a search for lower electronic states, extrapolated to no smearing. In those the program solves a few k-points and interpolates to the rest, which isn't its default, and the search's trials take a coarser mesh. The other cells' meshes are about as dense. The other methods are such single points on r²SCAN's lowest structures, scaled to their own volume of Cu: PBEsol (360 eV, lengths × 0.9964) and RPBE (360 eV, lengths × 1.0269). Neighbours are an element's atoms up to 1.25 times as far as its nearest. A segregation energy is a form's energy less that of the guest's lowest form in the perfect crystal, so a negative one means that the boundary binds it. Whether the guest would dissolve or precipitate isn't tested.", "known_errors": "In our tests on 14 cases in metals, twice the area moved the lowest segregation energy by 0.04 eV on average (6% of the mean size, and at most 0.20 eV), and the change in the work of separation by 0.05 eV on average (5% of the mean size, and at most 0.39 eV). Harder searches on other potentials found a form over 0.05 eV lower, in the bulk or at the boundary, in none of 40 random cases, and on the faces in 1 of 40.", "lab_check": "This sort missed its lab check, of segregation energies in metals. Differences between guests' enthalpies in one metal were off by 0.43 eV, or 139% of their measured size. The median of three of our higher-energy boundaries stood for a polycrystal. Ours is the lowest site's energy at 0 K, while a measurement is made hot, and averages over many sites.", "clean_boundary": {"method": "r²SCAN", "crystal": "fcc", "sigma": 9, "disorientation_deg": 38.94, "energy_J_m2": 0.731, "excess_volume_A": 0.14, "work_of_separation_J_m2": 2.71, "roomiest_hole_radius_A": 1.91, "roomiest_hole_radius_in_the_bulk_A": 1.79, "repeat_in_coincidence_cells": 2, "found_by": "A search of 11,649 trials on interatomic potentials, ranked by the learned PET-MAD, varied the grains' slide, the boundary's number of atoms and its repeat, at the crystal's composition. r²SCAN relaxed the lowest candidates, and this is the lowest of those that ended soundly, or the simplest that ties with it. Another form lies within 3% of its energy. A candidate whose thin grains transformed to their middles fell lower, so this form is metastable in this cell."}, "in_the_perfect_crystal": [{"form": "in place of Cu", "r²SCAN": {"site_without_the_guest": {"neighbours": "12 Cu at a mean 2.53 Å", "Voronoi_volume_A3": 11.4}, "guest_to_neighbours_A": {"Cu": [2.57, 2.57, 2.57, 2.57, 2.57, 2.57, 2.57, 2.57, 2.57, 2.57, 2.57, 2.57]}, "guest_Voronoi_volume_A3": 12.0, "largest_move_of_the_host_A": 0.04, "guest_Bader_charge_e": -0.41}}], "at_the_boundary": [{"form": "in place of Cu, 1.1 Å from the plane (the roomiest site)", "such_places_per_nm2": 3.01, "r²SCAN": {"site_without_the_guest": {"neighbours": "13 Cu at a mean 2.64 Å", "Voronoi_volume_A3": 12.6}, "guest_to_neighbours_A": {"Cu": [2.56, 2.56, 2.58, 2.58, 2.64, 2.64, 2.65, 2.65, 2.77, 2.77, 2.81, 2.82, 2.88, 3.19]}, "guest_Voronoi_volume_A3": 13.2, "largest_move_of_the_host_A": 0.11, "guest_Bader_charge_e": -0.38, "segregation_energy_eV": -0.26}}, {"form": "in place of Cu, 1.2 Å from the plane", "such_places_per_nm2": 3.01, "r²SCAN": {"site_without_the_guest": {"neighbours": "13 Cu at a mean 2.63 Å", "Voronoi_volume_A3": 12.3}, "guest_to_neighbours_A": {"Cu": [2.5, 2.53, 2.53, 2.57, 2.57, 2.63, 2.64, 2.73, 2.74, 2.78, 2.79, 2.81, 2.88]}, "guest_Voronoi_volume_A3": 12.9, "largest_move_of_the_host_A": 0.1, "guest_Bader_charge_e": -0.37, "segregation_energy_eV": -0.19}}, {"form": "in place of Cu, 1.0 Å from the plane", "such_places_per_nm2": 3.01, "r²SCAN": {"site_without_the_guest": {"neighbours": "13 Cu at a mean 2.64 Å", "Voronoi_volume_A3": 12.4}, "guest_to_neighbours_A": {"Cu": [2.52, 2.53, 2.56, 2.56, 2.59, 2.6, 2.62, 2.62, 2.77, 2.78, 2.83, 2.83, 3.03, 3.06]}, "guest_Voronoi_volume_A3": 12.9, "largest_move_of_the_host_A": 0.11, "guest_Bader_charge_e": -0.39, "segregation_energy_eV": -0.17}}, {"form": "in place of Cu, 1.4 Å from the plane", "such_places_per_nm2": 3.01, "r²SCAN": {"site_without_the_guest": {"neighbours": "12 Cu at a mean 2.59 Å", "Voronoi_volume_A3": 12.1}, "guest_to_neighbours_A": {"Cu": [2.49, 2.53, 2.54, 2.57, 2.57, 2.63, 2.64, 2.69, 2.7, 2.79, 2.81, 2.81, 2.96]}, "guest_Voronoi_volume_A3": 12.9, "largest_move_of_the_host_A": 0.16, "guest_Bader_charge_e": -0.36, "segregation_energy_eV": -0.17}}, {"form": "in place of Cu, 3.2 Å from the plane", "such_places_per_nm2": 3.01, "r²SCAN": {"site_without_the_guest": {"neighbours": "12 Cu at a mean 2.59 Å", "Voronoi_volume_A3": 12.1}, "guest_to_neighbours_A": {"Cu": [2.48, 2.52, 2.53, 2.57, 2.57, 2.65, 2.65, 2.67, 2.68, 2.76, 2.77, 2.77, 2.95]}, "guest_Voronoi_volume_A3": 12.7, "largest_move_of_the_host_A": 0.09, "guest_Bader_charge_e": -0.37, "segregation_energy_eV": -0.16}}, {"form": "in place of Cu, 3.4 Å from the plane", "such_places_per_nm2": 3.01, "r²SCAN": {"site_without_the_guest": {"neighbours": "12 Cu at a mean 2.56 Å", "Voronoi_volume_A3": 11.9}, "guest_to_neighbours_A": {"Cu": [2.48, 2.53, 2.53, 2.56, 2.56, 2.63, 2.63, 2.65, 2.65, 2.66, 2.74, 2.74]}, "guest_Voronoi_volume_A3": 12.6, "largest_move_of_the_host_A": 0.13, "guest_Bader_charge_e": -0.39, "segregation_energy_eV": -0.1}}, {"form": "in place of Cu, 0.4 Å from the plane (the tightest site)", "such_places_per_nm2": 3.01, "r²SCAN": {"site_without_the_guest": {"neighbours": "11 Cu at a mean 2.47 Å", "Voronoi_volume_A3": 11.0}, "guest_to_neighbours_A": {"Cu": [2.48, 2.48, 2.48, 2.49, 2.51, 2.52, 2.53, 2.55, 2.55, 2.59, 2.59]}, "guest_Voronoi_volume_A3": 11.8, "largest_move_of_the_host_A": 0.09, "guest_Bader_charge_e": -0.45, "segregation_energy_eV": 0.22}}], "lowest_form": {"segregation_energy_eV": {"r²SCAN": -0.26, "PBEsol": -0.25, "RPBE": -0.19}, "agreement": "The methods agree on the sign. In r²SCAN, PBEsol and RPBE the boundary binds the guest. They span 0.07 eV, or 27% of the largest.", "second_code": "On the same structures and the relaxations' k-points, VASP's r²SCAN differs from our DFT code's by -0.004 eV, or 1.5% of the value."}, "cohesion": {"method": "The cell is parted at the weakest cut that was found for the clean boundary (others may be as weak) by 13 Å of vacuum, with a dipole correction, and relaxed. The change in the work of separation is the guest's energy on the faces less that in its lowest form at the boundary (Rice and Wang's measure), so a positive one strengthens it and a negative one embrittles it. This is ideal brittle parting, with no plasticity, and it matters only as far as the guest gathers there. r²SCAN relaxed 4 of the potential's forms on the faces.", "lab_check": "This sort passed its lab check, of the sign of a guest's effect on cohesion in metals. Most of those measurements are loose, and the size of the change is unchecked.", "with_the_guest_in_its_lowest_form_on_or_just_under_either_face": {"form": "in place of Cu, 1.0 Å beneath the outermost plane of a face, though open to the vacuum", "r²SCAN": {"site_without_the_guest": {"neighbours": "10 Cu at a mean 2.56 Å"}, "guest_to_neighbours_A": {"Cu": [2.57, 2.57, 2.6, 2.6, 2.61, 2.63, 2.63, 2.65, 2.68, 2.68]}, "largest_move_of_the_host_A": 0.08, "guest_Bader_charge_e": -0.38, "change_in_work_function_eV": 0.03, "segregation_energy_eV": -0.25}, "change_in_work_of_separation_eV_per_guest": {"r²SCAN": 0.01, "PBEsol": 0.04, "RPBE": 0.02}, "at_this_coverage": {"r²SCAN": {"J_m2": 0.0, "percent_of_the_clean_work": 0.1}}, "agreement": "In r²SCAN, PBEsol and RPBE the value is within 0.05 eV of zero."}, "with_the_guest_left_where_that_cut_finds_it": {"form": "in place of Cu, in the outermost plane of a face", "r²SCAN": {"site_without_the_guest": {"neighbours": "9 Cu at a mean 2.52 Å"}, "guest_to_neighbours_A": {"Cu": [2.56, 2.56, 2.58, 2.58, 2.58, 2.58, 2.59, 2.6, 2.6]}, "largest_move_of_the_host_A": 0.08, "guest_Bader_charge_e": -0.39, "change_in_work_function_eV": 0.0, "segregation_energy_eV": -0.2}, "change_in_work_of_separation_eV_per_guest": {"r²SCAN": 0.06, "PBEsol": 0.1, "RPBE": 0.05}, "at_this_coverage": {"r²SCAN": {"J_m2": 0.01, "percent_of_the_clean_work": 0.4}}, "agreement": "In r²SCAN and PBEsol it raises the work of this parting, which isn't the easiest. In RPBE the value is within 0.05 eV of zero. They span 0.05 eV, or 50% of the largest."}}, "structure": {"about": "The lowest form at the boundary, relaxed in r²SCAN, in Å, from the guest outwards. The boundary is normal to z.", "cell": [[7.585, 0.0, 0.0], [0.0, 13.138, 0.0], [0.0, 6.147, 25.054]], "atoms": "Pd 0.00 0.00 0.00; Cu -2.56 -0.02 -0.01; Cu 2.56 -0.02 -0.01; Cu 1.29 2.17 -0.51; Cu -1.29 2.17 -0.51; Cu -1.28 -2.26 -0.46; Cu 1.28 -2.26 -0.46; Cu -1.27 -1.45 1.81; Cu 1.29 -1.45 1.81; Cu 1.27 0.63 -2.38; Cu -1.27 0.63 -2.38; Cu 1.26 0.95 2.33; Cu -1.27 0.95 2.33; Cu 0.00 -1.51 -2.45; Cu -0.01 2.86 1.42; Cu 0.00 2.86 -2.53; Cu 2.52 -1.51 -2.46; Cu -2.53 -1.51 -2.46; Cu 0.00 -0.68 3.84; Cu 2.52 2.87 1.43; Cu -2.53 2.87 1.43; Cu 3.79 2.13 -0.49; Cu -1.26 -3.95 1.43; Cu 1.27 -3.94 1.43; Cu -3.79 -2.23 -0.47; Cu -3.79 -1.43 1.80; Cu 0.00 4.40 -0.52; Cu 0.00 -4.42 -0.57; Cu 0.00 -3.07 3.29; Cu 3.79 0.62 -2.37; Cu 3.79 0.95 2.31; Cu 2.53 2.86 -2.53; Cu -2.54 2.86 -2.53; Cu -2.53 -0.67 3.85; Cu 2.53 -0.67 3.85; Cu 1.26 -3.70 -2.57; Cu -1.27 -3.70 -2.57; Cu -0.01 1.36 -4.50; Cu 1.26 -0.81 -4.51; Cu -1.27 -0.81 -4.51; Cu -0.01 1.67 4.52; Cu 1.25 3.43 3.41; Cu -1.27 3.43 3.41; Cu -2.53 4.40 -0.52; Cu 2.53 4.40 -0.52; Cu -2.53 -4.42 -0.57; Cu 2.53 -4.42 -0.57; Cu -2.53 -3.07 3.29; Cu 2.53 -3.07 3.29; Cu 2.52 1.36 -4.50; Cu -2.54 1.36 -4.50; Cu 2.52 1.67 4.52; Cu 1.26 5.05 1.56; Cu -1.27 5.05 1.56; Cu -2.54 1.67 4.52; Cu -0.01 -2.99 -4.57; Cu -3.79 -3.94 1.43; Cu 1.26 5.07 -2.55; Cu -1.27 5.07 -2.55; Cu 3.79 -3.70 -2.57; Cu 1.26 -2.37 5.28; Cu -1.27 -2.37 5.28; Cu 1.26 3.58 -4.57; Cu 3.78 -0.81 -4.51; Cu -1.27 3.58 -4.57; Cu 2.52 -2.99 -4.58; Cu -2.54 -2.99 -4.58; Cu 1.26 0.02 5.93; Cu -1.27 0.02 5.93; Cu 3.78 3.43 3.41; Cu 0.00 -5.95 2.11; Cu 0.00 -5.92 -2.52; Cu 3.79 5.06 1.56; Cu -0.01 -0.09 -6.58; Cu -1.26 -6.53 -0.32; Cu 1.27 -6.53 -0.32; Cu 1.26 -4.92 4.31; Cu -1.27 -4.92 4.31; Cu -2.53 -5.95 2.11; Cu 2.53 -5.95 2.11; Cu -0.01 4.21 5.38; Cu 3.79 5.08 -2.55; Cu 2.52 -5.92 -2.52; Cu -2.53 -5.92 -2.52; Cu 3.79 -2.38 5.28; Cu 3.78 3.58 -4.58; Cu 1.26 2.09 -6.58; Cu -1.27 2.09 -6.58; Cu 3.79 0.03 5.93; Cu 1.26 -5.19 -4.60; Cu -1.27 -5.19 -4.60; Cu 2.52 -0.09 -6.58; Cu -2.54 -0.09 -6.58; Cu 1.26 -2.28 -6.60; Cu -1.27 -2.28 -6.60; Cu -1.26 5.83 3.87; Cu 1.27 5.83 3.87; Cu 1.25 2.45 6.58; Cu -1.27 2.45 6.58; Cu 2.52 4.21 5.38; Cu -2.53 4.21 5.38; Cu -0.01 -1.64 7.33; Cu -3.79 -6.53 -0.32; Cu 3.79 -4.92 4.32; Cu -0.01 -4.16 6.45; Cu 3.78 2.09 -6.57; Cu 3.78 -5.19 -4.60; Cu -0.01 4.30 -6.64; Cu 2.52 -1.64 7.33; Cu -2.53 -1.64 7.33; Cu 3.78 -2.28 -6.60; Cu -3.79 5.83 3.87; Cu 3.78 2.45 6.57; Cu -0.01 0.78 7.97; Cu -0.01 -4.46 -6.66; Cu 2.52 -4.16 6.45; Cu -2.54 -4.16 6.45; Cu 2.52 4.30 -6.64; Cu -2.54 4.30 -6.64; Cu 2.52 0.78 7.97; Cu -2.54 0.78 7.97; Cu 2.52 -4.46 -6.66; Cu -2.54 -4.47 -6.66; Cu -0.01 -7.36 -4.62; Cu -0.01 -1.57 -8.61; Cu 1.25 0.64 -8.66; Cu -1.28 0.64 -8.66; Cu 0.00 6.61 5.90; Cu 1.26 4.95 7.42; Cu -1.27 4.95 7.42; Cu 2.52 -7.36 -4.62; Cu -2.54 -7.36 -4.62; Cu -0.01 2.79 -8.65; Cu 2.52 -1.57 -8.61; Cu -2.54 -1.57 -8.61; Cu -0.01 3.18 8.61; Cu 2.52 6.61 5.90; Cu -2.53 6.61 5.90; Cu 1.25 -3.42 8.49; Cu -1.27 -3.42 8.49; Cu 2.52 2.79 -8.65; Cu -2.54 2.79 -8.65; Cu 3.78 0.64 -8.66; Cu 1.26 -0.85 9.39; Cu 1.26 -6.63 -6.71; Cu -1.27 -0.85 9.39; Cu -1.27 -6.63 -6.71; Cu 2.52 3.18 8.61; Cu -2.54 3.18 8.61; Cu 1.25 -3.76 -8.70; Cu -1.28 -3.76 -8.70; Cu 3.79 4.95 7.42; Cu 3.78 -3.42 8.49; Cu 3.78 -0.85 9.39; Cu 3.78 -6.63 -6.71; Cu 3.78 -3.76 -8.70; Cu 1.25 1.48 10.06; Cu -1.28 1.48 10.06; Cu -0.01 -5.89 -8.83; Cu 1.25 -0.87 -10.61; Cu -1.28 -0.87 -10.61; Cu -0.01 -2.63 10.45; Cu 3.78 1.48 10.06; Cu 1.25 7.32 7.97; Cu -1.27 7.32 7.97; Cu 2.52 -5.89 -8.83; Cu -0.02 1.25 -10.84; Cu -2.54 -5.89 -8.83; Cu 2.52 -2.63 10.45; Cu -2.54 -2.63 10.45; Cu -0.02 -3.05 -10.70; Cu -0.01 5.72 9.56; Cu 2.51 1.25 -10.84; Cu -2.54 1.25 -10.84; Cu 1.25 3.46 -10.67; Cu -1.28 3.46 -10.67; Cu 3.78 -0.87 -10.61; Cu 1.25 3.87 10.60; Cu -1.28 3.87 10.60; Cu 2.51 -3.05 -10.70; Cu -2.54 -3.05 -10.70; Cu 2.52 5.72 9.56; Cu -2.54 5.72 9.56; Cu 3.78 7.32 7.97; Cu -0.02 -0.12 11.61; Cu 3.78 3.46 -10.67; Cu 2.51 -0.12 11.61; Cu -2.54 -0.12 11.61; Cu 3.78 3.87 10.60; Cu 1.25 -8.12 -8.69; Cu -1.28 -8.12 -8.69; Cu -0.02 2.26 12.10; Cu 1.25 -5.24 -11.14; Cu -1.28 -5.24 -11.14; Cu 3.78 -8.12 -8.69; Cu 2.51 2.26 12.10; Cu -2.54 2.26 12.10; Cu 1.25 -2.07 12.42; Cu -1.28 -2.07 12.42; Cu -0.02 8.10 10.00; Cu 3.78 -5.24 -11.14; Cu -0.02 -7.40 -10.73; Cu 2.51 8.10 10.00; Cu -2.54 8.10 10.00; Cu 3.78 -2.07 12.42; Cu 2.51 -7.40 -10.73; Cu -2.54 -7.40 -10.73; Cu -0.02 4.76 12.45; Cu 2.51 4.76 12.45; Cu -2.54 4.76 12.45; Cu 1.25 6.77 11.78; Cu -1.28 6.77 11.78; Cu 3.78 6.77 11.78; Cu -0.02 8.90 12.31; Cu 2.51 8.90 12.31; Cu -2.54 8.90 12.31"}, "run_times": ["relaxations with the learned potential PET-MAD, which propose the guest's sites, 3 runs (108 to 216 atoms): 156 to 460 s each on 16 vCPUs (AMD EPYC).", "r²SCAN relaxation in our DFT code, 4 runs (108 to 109 atoms): 95 to 581 s each on 8 vCPUs (AMD EPYC, Intel Xeon).", "r²SCAN single point, with a search for lower electronic states, in our DFT code, 2 runs (108 atoms): 354 to 399 s each on 16 vCPUs (AMD EPYC).", "PBEsol stresses of the perfect crystal, for its lattice, in our DFT code (1 atoms): 4 s on 16 vCPUs (AMD EPYC).", "PBEsol single point, with a search for lower electronic states, in our DFT code, 2 runs (108 atoms): 319 to 755 s each on 8 vCPUs (AMD EPYC, AMD EPYC 9755).", "RPBE stresses of the perfect crystal, for its lattice, in our DFT code (1 atoms): 5 s on 16 vCPUs (AMD EPYC).", "RPBE single point, with a search for lower electronic states, in our DFT code, 2 runs (108 atoms): 466 to 731 s each on 8 vCPUs (AMD EPYC, Intel Xeon).", "r²SCAN relaxation in our DFT code (216 atoms): 10 s on one H200.", "r²SCAN relaxation in our DFT code, 8 runs (216 atoms): 131 to 743 s each on 16 vCPUs (AMD EPYC, Intel Xeon, Intel Xeon 6975P-C).", "r²SCAN relaxation in our DFT code, 6 runs (216 atoms): 11 to 24 s each on one H100.", "r²SCAN single point, with a search for lower electronic states, in our DFT code, 2 runs (216 atoms): 71 to 88 s each on one H200.", "r²SCAN single point, with a search for lower electronic states, in our DFT code, 10 runs (216 atoms): 72 to 119 s each on one H100.", "PBEsol single point, with a search for lower electronic states, in our DFT code, 3 runs (216 atoms): 28 to 38 s each on one H100.", "PBEsol single point, with a search for lower electronic states, in our DFT code (216 atoms): 782 s on 16 vCPUs (AMD EPYC).", "RPBE single point, with a search for lower electronic states, in our DFT code, 3 runs (216 atoms): 31 to 39 s each on one H100.", "RPBE single point, with a search for lower electronic states, in our DFT code, 2 runs (216 atoms): 25 to 34 s each on one H200.", "PBEsol single point, with a search for lower electronic states, in our DFT code (216 atoms): 34 s on one H200."]}